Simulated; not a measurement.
{"property": "cleavage with guests", "host": "Ru", "host_structure": "hcp", "plane": "(0 0 0 1)", "guest": "Os on Ru sites", "coverage": "3.95 per nm², which is 1 in 4 of the plane's own cells", "series": ["The cleavage of hcp Ru on (0 0 0 1), with guests on Ru sites, 1 in 4 cells", "The cleavage of hcp Ru on (0 0 0 1), with Os on Ru sites"], "definition": "The guests lie in an ordered sheet at the cut. The work of separation is the energy to part the crystal at a cut, per unit area, and so is the sum of the two new faces' energies. The rigid one moves the two sides apart with no atom relaxed, and the traction is its slope with the opening. The relaxed work's change for each guest is the guest's energy on the new face less that in the crystal, which is the segregation energy in Rice and Wang's theory of embrittlement. A negative one weakens the crystal. The number of guests is fixed, as in a fast fracture, and every cell is neutral. The relaxed work takes them from their lowest form in the crystal to their lowest on a face, and the rigid one parts the crystal as it has relaxed around them. The rigid values are those of one cut. The cut one layer further along, or one that leaves the guests on the other half, can be weaker. Other defects of the same atoms in the crystal, such as an interstitial guest beside a vacancy, weren't searched, and may be lower. The z axis is the plane's normal, so a slab's upper face is (0 0 0 1).", "method": "r²SCAN in VASP 6.6.1 (a patched build), on 32 sites that are 17.0 Å thick, in a cell of 5.41 × 5.41 Å at 60°, with about 12.5 Å of vacuum once they're apart. The learned potential PET-MAD ranked the plane's cuts, of which r²SCAN's lowest was taken, and searched the clean faces for a reconstruction in this cell. It then relaxed the guest from the faces' outermost Ru sites, and from each sort of Ru site in the crystal, in 22 relaxations. r²SCAN relaxed the lowest forms, and every value and structure here is DFT's. In the crystal the plane's lattice and the cell's lean were held, and its height relaxed on the coarser mesh, so the traction at no opening isn't quite zero. Moments were tried with the guest in the crystal and on a face. In the guest's relaxations, the host's own atoms were given moments only on a face whose clean form has some. Proposed forms in which a layer peels off, or a whole dense plane of a clean face slides onto other sites, were left out, since in a metastable crystal they begin another phase. The slab's middle, with 8 of its atoms, was held as in the crystal. The rest was relaxed on 25 k-points, and the energy is on 75 k-points, with Methfessel–Paxton smearing of 0.16 eV and, where its faces differ, a dipole correction. A relaxation had that only if the slab has a gap and its two vacuum levels differ by over 1 eV. The closed cell has the same points in the plane, and its cut was opened by lengthening its third vector, with fewer points along that as it opens, which can move the curve's tail by up to 3% of the work. All values are from plane waves to 600 eV and the PAW datasets Ru_sv_GW and Os_sv_GW. Stresses were corrected for the basis's Pulay stress. Moments, parallel on each face, were tried on any d elements among the atoms that lose bonds. A magnetic state is given if it's over 4 meV lower, so where moments are just setting in, a traction can be too high by a few per cent of the peak. PBEsol, RPBE and r²SCAN+rVV10 repeated the key energies, and the traction at r²SCAN's peak, as single points on its structures, strained to their own lattices, but for r²SCAN+rVV10, which is on r²SCAN's. The other functionals had the starting moments of r²SCAN's magnetic states, and tried no others. Bader's charges are from critic2. Neighbours are listed out to 3.22 Å, or to 1.22 times the nearest one's distance if that is more, and gaps are those on the k-mesh. There is no spin–orbit coupling, zero-point motion or temperature.", "known_errors": "On the cases calculated so far, the main method missed its check against published measurements, most of them taken from abstracts or at second hand: against solutes' measured enthalpies of segregation to elements' surfaces, the sign was right in 63 of 69. The size was off by 85% (0.33 eV) at the median of 30, and typically 1.7 times the measured one, and the order was right in 87% of the pairs whose measurements differ by over 30%. In a few tests, a finer k-mesh, a thicker slab or single points in a second code, our DFT code, moved a guest's change in the relaxed work by about 0.01 eV, or under 1% of its cell's work. A harder search of 9 random cases moved none by over 0.01 eV. Those forms are included, but a face, or a guest on a site, may have a lower one too. The changes in the rigid work and the traction depend far more on the guest's form, and on how it lies to the cut: with N in AlN, two equally low forms give the first as 0.0 and −1.0 eV. ", "agreement_on_that_change": "The methods agree on the sign. They span 0.04 eV, or 29% of their mean size.", "change_in_the_rigid_work_eV_per_guest": {"r2SCAN": 0.11, "PBEsol": 0.09, "RPBE": 0.12, "r2SCAN+rVV10": 0.12}, "change_in_the_peak_traction_percent": {"r2SCAN": 2.2, "PBEsol": 1.8, "RPBE": 2.6, "r2SCAN+rVV10": 2.1}, "agreement_on_the_traction's_change": "The methods agree on the sign. They span 0.8 percentage points, or 37% of their mean size.", "relaxed_work_of_separation_J_per_m2": {"with_guests": {"r2SCAN": 5.82, "PBEsol": 6.2, "RPBE": 4.96, "r2SCAN+rVV10": 6.63}, "clean": {"r2SCAN": 5.74, "PBEsol": 6.12, "RPBE": 4.87, "r2SCAN+rVV10": 6.53}}, "peak_traction_GPa": {"with_guests": {"r2SCAN": 40.5, "PBEsol": 42.9, "RPBE": 35.8, "r2SCAN+rVV10": 42.9}, "clean": {"r2SCAN": 39.6, "PBEsol": 42.1, "RPBE": 34.9, "r2SCAN+rVV10": 42.0}}, "cut": {"bonds_broken_in_the_cell": "12 Ru–Ru of 2.64 Å", "outermost_atoms": "4 Ru on both faces", "gap_between_its_atomic_planes_ang": 2.13}, "perfect_crystal_r2SCAN": {"space_group": "P6_3/mmc (194)", "conventional_cell_to_which_the_indices_refer": {"a_ang": 2.704, "c_ang": 4.26, "gamma": 120.0}, "atoms": [{"element": "Ru", "neighbours_ang": "6 Ru at 2.641, 6 Ru at 2.704", "bader_charge_e": 0.0}]}, "guest_in_the_crystal_r2SCAN": {"distance_from_the_cut's_middle_ang": 1.06, "neighbours_ang": "6 Ru at 2.636, 6 Ru at 2.704", "bader_charge_e": -0.09, "expansion_along_the_normal_on_the_coarser_mesh_ang": -0.06, "that_on_the_finer_mesh_estimated_from_its_remaining_stress_ang": 0.02, "starts_on_the_coarser_mesh": [{"start": "one of the search's", "ended": "as the one given"}], "structure": {"cell_ang": [[5.408, 0.0, 0.0], [2.704, 4.684, 0.0], [0.0, 0.0, 16.986]], "atoms_ang": ["Ru -1.352 -0.783 1.061", "Ru -1.352 0.781 3.186", "Ru -1.352 -0.781 5.309", "Ru -1.352 0.781 7.431", "Ru -1.352 -0.781 9.553", "Ru -1.352 0.781 11.677", "Ru -1.352 -0.783 13.802", "Ru 0.002 1.563 1.061", "Ru -0.002 3.124 3.189", "Ru 0.000 1.561 5.309", "Ru -0.001 3.123 7.431", "Ru 0.000 1.561 9.553", "Ru -0.002 3.124 11.674", "Ru 0.002 1.563 13.802", "Ru -0.006 3.126 15.924", "Ru 1.352 -0.781 1.073", "Ru 1.352 0.779 3.189", "Ru 1.352 -0.781 5.311", "Ru 1.352 0.779 7.431", "Ru 1.352 -0.781 9.551", "Ru 1.352 0.779 11.674", "Ru 1.352 -0.781 13.789", "Ru 1.352 0.773 15.924", "Ru 2.702 1.563 1.061", "Ru 2.706 3.124 3.189", "Ru 2.704 1.561 5.309", "Ru 2.705 3.123 7.431", "Ru 2.704 1.561 9.553", "Ru 2.706 3.124 11.674", "Ru 2.702 1.563 13.802", "Ru 2.711 3.126 15.924", "Os -1.352 0.781 15.924"]}}, "guest_on_a_face_r2SCAN": {"face": "upper", "height_over_the_host's_outermost_atom_ang": -0.03, "neighbours_ang": "3 Ru at 2.562, 6 Ru at 2.704", "bader_charge_e": -0.18, "work_function_eV": {"upper_face": 5.1, "lower_face": 4.99}, "starts_on_the_coarser_mesh": [{"start": "one of the search's", "ended": "as the one given"}], "structure": {"cell_ang": [[5.408, 0.0, 0.0], [2.704, 4.684, 0.0], [0.0, 0.0, 27.4]], "atoms_ang": ["Ru -1.351 -0.780 6.346", "Ru -1.351 0.780 8.387", "Ru -1.351 -0.781 10.522", "Ru -1.351 0.780 12.641", "Ru -1.351 -0.781 14.771", "Ru -1.351 0.780 16.888", "Ru -1.351 -0.785 19.024", "Ru 0.001 1.561 6.346", "Ru 0.001 3.122 8.388", "Ru 0.002 1.561 10.522", "Ru 0.001 3.122 12.641", "Ru 0.001 1.561 14.771", "Ru -0.002 3.124 16.891", "Ru 0.005 1.563 19.024", "Ru -0.007 3.127 21.082", "Ru 1.353 -0.781 6.345", "Ru 1.353 0.780 8.388", "Ru 1.353 -0.781 10.523", "Ru 1.353 0.780 12.641", "Ru 1.353 -0.781 14.771", "Ru 1.353 0.777 16.891", "Ru 1.353 -0.781 19.028", "Ru 1.353 0.771 21.082", "Ru 2.706 1.561 6.346", "Ru 2.705 3.122 8.388", "Ru 2.705 1.561 10.522", "Ru 2.705 3.122 12.641", "Ru 2.705 1.561 14.771", "Ru 2.708 3.124 16.891", "Ru 2.702 1.563 19.024", "Ru 2.713 3.127 21.082", "Os -1.351 0.780 21.052"]}}, "clean_slab_r2SCAN": {"work_function_eV": 4.99, "largest_move_from_the_crystal's_sites_ang": 0.09}, "rigid_opening_with_guests_r2SCAN": {"columns": ["opening_ang", "energy_J_per_m2", "traction_GPa"], "rows": ["0 | 0.0 | -2.66", "0.25 | 0.486 | 34.0", "0.45 | 1.243 | 40.2", "0.51 | 1.484 | 40.5", "0.65 | 2.042 | 39.5", "0.9 | 2.975 | 34.8", "1.4 | 4.387 | 21.9", "2.2 | 5.487 | 7.58", "apart | 5.984 | –"]}, "rigid_opening_clean_r2SCAN": {"columns": ["opening_ang", "energy_J_per_m2", "traction_GPa"], "rows": ["0 | 0.0 | 0.15", "0.25 | 0.514 | 33.9", "0.45 | 1.261 | 39.5", "0.5 | 1.456 | 39.6", "0.65 | 2.04 | 38.6", "0.9 | 2.95 | 34.0", "1.4 | 4.334 | 21.6", "2.2 | 5.421 | 7.57", "apart | 5.916 | –"]}, "run_times": ["r²SCAN relaxation of the crystal, in VASP (2 atoms): 491 s on 16 vCPUs (AMD EPYC).", "a search of cuts and their faces on the learned potential PET-MAD (8 atoms): 147 s on 16 vCPUs (AMD EPYC).", "r²SCAN relaxation of a slab, in VASP (8 atoms): 353 s on 16 vCPUs (AMD EPYC).", "r²SCAN trial of moments, in VASP (8 atoms): 485 s on 16 vCPUs (AMD EPYC).", "r²SCAN relaxation of a slab, from a shake, in VASP (8 atoms): 817 s on 16 vCPUs (AMD EPYC).", "a search of faces in a wider cell on the learned potential PET-MAD (32 atoms): 318 s on 16 vCPUs (AMD EPYC).", "r²SCAN relaxation of a slab, in VASP, 2 runs (32 atoms): 569 to 1,410 s each on 32 vCPUs (AMD EPYC).", "r²SCAN trial of moments, in VASP, 3 runs (32 atoms): 1,302 to 3,075 s each on 32 vCPUs (AMD EPYC).", "r²SCAN relaxation of a slab, from a shake, in VASP (32 atoms): 7,187 s on 32 vCPUs (AMD EPYC).", "a search of a guest's sites on the learned potential PET-MAD (32 atoms): 74 s on 16 vCPUs (Intel Xeon).", "r²SCAN single point of the closed cell, in VASP, 3 runs (32 atoms): 388 to 937 s each on 32 vCPUs (AMD EPYC, Intel Xeon).", "r²SCAN single point of a slab, in VASP, 4 runs (32 atoms): 1,122 to 3,219 s each on 32 vCPUs (AMD EPYC).", "r²SCAN single point of a partly opened cut, in VASP, 14 runs (32 atoms): 675 to 1,578 s each on 32 vCPUs (AMD EPYC, Intel Xeon).", "PBEsol relaxation of the crystal, in VASP (2 atoms): 73 s on 16 vCPUs (AMD EPYC).", "PBEsol single point of the closed cell, in VASP, 2 runs (32 atoms): 442 to 603 s each on 32 vCPUs (AMD EPYC, Intel Xeon).", "PBEsol single point of a slab, in VASP, 4 runs (32 atoms): 513 to 826 s each on 32 vCPUs (AMD EPYC).", "PBEsol single point of a partly opened cut, in VASP, 2 runs (32 atoms): 635 to 686 s each on 32 vCPUs (AMD EPYC).", "RPBE relaxation of the crystal, in VASP (2 atoms): 80 s on 16 vCPUs (AMD EPYC).", "RPBE single point of the closed cell, in VASP, 2 runs (32 atoms): 591 to 603 s each on 32 vCPUs (AMD EPYC).", "RPBE single point of a slab, in VASP, 4 runs (32 atoms): 513 to 837 s each on 32 vCPUs (AMD EPYC).", "RPBE single point of a partly opened cut, in VASP, 2 runs (32 atoms): 544 to 788 s each on 32 vCPUs (AMD EPYC).", "r²SCAN+rVV10 single point of the closed cell, in VASP, 2 runs (32 atoms): 679 to 766 s each on 32 vCPUs (AMD EPYC).", "r²SCAN+rVV10 single point of a slab, in VASP, 4 runs (32 atoms): 769 to 2,270 s each on 32 vCPUs (AMD EPYC).", "r²SCAN+rVV10 single point of a partly opened cut, in VASP, 2 runs (32 atoms): 1,201 to 1,291 s each on 32 vCPUs (AMD EPYC, Intel Xeon).", "r²SCAN relaxation of the crystal with its guest, in VASP (32 atoms): 1,637 s on 32 vCPUs (AMD EPYC)."]}